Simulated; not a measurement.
{"series": "Competing phases: perovskite BaTiO₃ with 4 Na for Ba and 4 M for Ti in 8 formula units, with its cations in a quasi-random order, stress-free", "what_changes": "M", "about": "These values are gathered from the members' own records, and the series may have further members that aren't given here. A pair of members is compared in the methods that have both. The methods disagree on it if two put it in opposite orders, each by more than any stated margin, and it's otherwise too close to tell if one is within that margin. Signs are counted likewise. A percentage is null where the mean size is within the margin. Agreement between methods doesn't show that they're right.", "quantities": [{"quantity": "its energy over the compounds into which it could split, in meV per formula unit", "methods_and_checks": ["DFT in VASP at 0 K, in small ordered cells, from structures that the learned potential PET-MAD proposed. Each functional has its own relaxations, but for HSE06, which is on the r²SCAN+rVV10 structures. For such cells it has no check against measurements. A doped cell is one arrangement in one shape of cell, either of which can decide the sign of a change."], "members": [{"member": "Nb", "note": "As the cell repeats, its added Na and Nb atoms form an endless network of sites under 4 Å apart.", "r²SCAN+rVV10": 144.2, "PBEsol": 88.8, "LDA": 118.0, "HSE06": 95.9}, {"member": "Ta", "note": "As the cell repeats, its added Na and Ta atoms form an endless network of sites under 4 Å apart.", "r²SCAN+rVV10": 168.8, "PBEsol": 108.4, "LDA": 143.6, "HSE06": 109.2}], "agreement": {"margin": 1.5, "all methods": {"on_each_member's_sign": {"agree": 2, "disagree": 0}, "on_each_pair's_order": {"agree": 1, "disagree": 0}}, "PBEsol against r²SCAN+rVV10": {"on_each_member's_sign": {"agree": 2, "disagree": 0}, "on_each_pair's_order": {"agree": 1, "disagree": 0}, "mean_difference": -57.9, "mean_absolute_difference_as_percent_of_the_mean_size": 37.0, "mean_absolute_difference_in_changes_between_members_as_percent_of_their_mean_size": 20.3}, "LDA against r²SCAN+rVV10": {"on_each_member's_sign": {"agree": 2, "disagree": 0}, "on_each_pair's_order": {"agree": 1, "disagree": 0}, "mean_difference": -25.7, "mean_absolute_difference_as_percent_of_the_mean_size": 16.4, "mean_absolute_difference_in_changes_between_members_as_percent_of_their_mean_size": 4.1}, "HSE06 against r²SCAN+rVV10": {"on_each_member's_sign": {"agree": 2, "disagree": 0}, "on_each_pair's_order": {"agree": 1, "disagree": 0}, "mean_difference": -53.9, "mean_absolute_difference_as_percent_of_the_mean_size": 34.5, "mean_absolute_difference_in_changes_between_members_as_percent_of_their_mean_size": 45.9}}}]}